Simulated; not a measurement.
{"property": "structure and energy of a dislocation's core", "host": "InN", "host_structure": "wurtzite", "dislocation": "threading edge (a-type) dislocation", "burgers_vector": "1/3⟨11-20⟩, 3.55 Å long", "line": "[0001]", "glide_plane": "{1-100}", "form": "5/7 ring (rings as seen along the line)", "series": "The threading edge (a-type) dislocation by host and by form, and the dislocations of InN.", "cell": "A periodic cell of 340 atoms, 5.7 Å long along the line, has two straight dislocations of opposite sign. Each lies 19 Å from the nearest other, and the cell was strained to cancel its mean stress, except along the line.", "method": "Plane-wave PAW DFT, at 0 K, with no vibrations or spin–orbit coupling. Every run has a cutoff of 330 eV (the middle of its fade, and below the program's default for many elements) and Gaussian smearing of 0.01 eV. r²SCAN relaxed the structures, at its own lattice. The values in HSE06 and LAK are single points on those, scaled for LAK to its own volume. Each supercell's energy follows the DFT code's search for lower electronic states, magnetic ones included. Forces are under 0.005 eV/Å on a 1×1×2 k-mesh that is shifted by a quarter step. The final energies and bands are on Γ-centred meshes, of 1×1×8 in r²SCAN and LAK, and 1×1×4 in HSE06.", "search": "Classical potentials, fitted to other crystals of this sort or to this one, relaxed 2296 starts from elasticity, some after heating. DFT relaxed 4 of their low or well-known forms. The learned potential PET-MAD then relaxed 480 random leaps from the lowest, and DFT relaxed 3 of its other forms. Only neutral, stoichiometric cells of this period were tried.", "definition": "Energies are for each Å of one dislocation, as the mean of the two. The excess is over the same atoms in the perfect crystal, and depends on this cell. The core's energy is that less the array's anisotropic elastic energy, such that a lone dipole of width d along x has 2 E_core + 2 K ln(d/b). So it depends on the choice of b as the core's radius. The excess volume is the cell's over the crystal's for the same atoms, at the crystal's length along the line. Forms are compared by the core's energy, with r²SCAN's elastic energies in every method.", "known_errors": "This kind of calculation missed its check against measurements. Only 4 of 11 HSE06 level depths were within a factor of 1.5 (median error 61%), and those of partials in CdTe, ZnSe and GaN, which charge each other in these cells, were 680–850% too deep. r²SCAN matched 9 of 11 imaged forms, no better than guessing, missing AlN's edge and GaN's mixed core. Two spacings in CdTe were 1% and 11% too wide. Energies and bond lengths are unchecked. For the lowest forms of 12 partials and Lomer dislocations, a cell with 1.8 times the atoms changed the core's energy by 0.005 eV/Å (2%) on average, and the array's HSE06 gap by 0.05 eV (5%). Split and metallic cores can change several times as much. In 19 random cases, twice as many leaps from another seed found a lower form twice, by up to 0.015 eV/Å (4%), and once missed the first search's, by 0.07 eV/Å (12%). In 58 tests of r²SCAN, PBEsol and RPBE on small cells, these settings gave forces within 0.5% of those at 600 eV with the default cores.", "doubts": ["Some of these results are doubtful; see the notes after them."], "excess_energy_eV_per_ang": {"r²SCAN": 1.614, "HSE06": 1.665, "LAK": 1.688}, "agreement": "They span 0.074 eV/Å, or 4% of their mean size.", "in_r²SCAN": {"core_energy_eV_per_ang": 0.715, "elastic_energy_eV_per_ang": 0.898, "prefactor_K_eV_per_ang": 0.529, "excess_volume_ang3_per_ang": 0.6, "crystal": {"lattice_ang": {"a": 3.548, "c": 5.722}, "stiffness_GPa": {"C11": 223, "C12": 110, "C13": 91, "C33": 228, "C44": 51}}}, "forms": {"energy_over_r²SCAN's_lowest_form_eV_per_ang": {"a bonding that the learned potential proposed": {"r²SCAN": 0.0, "HSE06": 0.0, "LAK": 0.0}, "4 ring (rings as seen along the line)": {"r²SCAN": 0.014, "HSE06": 0.066, "LAK": 0.025}, "5/7 ring (rings as seen along the line)": {"r²SCAN": 0.012, "HSE06": 0.004, "LAK": 0.014}, "another bonding, which relaxed from the start 'open 10 ring' (rings as seen along the line)": {"r²SCAN": 0.094, "HSE06": 0.12, "LAK": 0.055}}, "agreement": "No method puts another form more than 0.005 eV/Å below r²SCAN's lowest.", "starts_that_gave_no_form_of_their_own": {"8 ring": "It became like the form: 4 ring (rings as seen along the line)."}}, "Kohn_Sham_levels": {"about": "In eV above the perfect crystal's valence edge, as the potential at the atoms farthest from the cores places it, and at the mesh's k-points. They include the shifts from the array's strain. Where has_gap is false, bands overlap or are partly filled. bands has up to four filled and four empty ones that reach into the gap (in a magnetic cell each is one spin's), each as its lowest and highest level, its filling, and at its end nearest mid-gap its shares within 2.3 bonds of each core (where an even spread gives 0.08).", "r²SCAN": {"crystal's_gap": 0.08, "highest_filled_level": 0.73, "lowest_empty_level": 0.8, "has_gap": false}, "HSE06": {"crystal's_gap": 0.68, "highest_filled_level": 0.84, "lowest_empty_level": 1.06, "has_gap": false, "sum_of_the_moments'_sizes_muB": 0.44, "bands": [[0.22, 0.66, 1.0, 0.93, 0.0], [0.29, 0.66, 1.0, 0.0, 0.93], [0.3, 1.06, 0.75, 0.94, 0.0], [0.53, 1.06, 0.75, 0.0, 0.94], [0.74, 3.19, 0.25, 0.16, 0.16], [0.84, 3.19, 0.25, 0.23, 0.23]]}, "LAK": {"crystal's_gap": 0.23, "highest_filled_level": 0.81, "lowest_empty_level": 0.88, "has_gap": false}}, "structure_in_r²SCAN": {"about": "z is along the line, and y normal to {1-100}. The atoms nearest to a core are given as element, x, y and z in Å from its middle, and Löwdin charge in e (less the cell's mean). Atoms count as bonded within 1.2 times the crystal's bond, and like ones that share no unlike neighbour within 1.22 times their covalent radii's sum and 1.4 bonds (1.5 if both lack a neighbour).", "cell_ang": [[30.12, 0.0, 0.0], [1.68, 30.8, 0.0], [0.0, 0.0, 5.72]], "one of the two cores": {"period_ang": 5.72, "in_5.72_ang_of_line": {"rings_of_3_4_5_or_7_atoms": {"4": 1, "5": 2, "7": 2}, "atoms_without_their_four_usual_neighbours": {"In bonded to 1 In and 3 N": 2, "N bonded to 3 In and 1 N": 2}}, "shortest_and_longest_bonds_ang": {"In–N": [2.1, 2.32], "In–In": [2.57, 2.57], "N–N": [1.52, 1.52]}, "least_and_greatest_bond_angle_deg": [77, 136], "least_and_greatest_Voronoi_volume_percent_over_the_crystal's": [-9.0, 15.3], "atoms": ["N -0.72 0.01 5.04 -0.56", "N 0.80 0.02 5.04 -0.56", "In -1.25 0.10 2.78 0.57", "In 1.32 0.12 2.78 0.57", "In -1.51 -1.93 5.70 0.88", "In 1.59 -1.92 5.71 0.88", "N -1.60 -1.93 2.12 -0.90", "N 1.67 -1.91 2.12 -0.90", "In -2.33 1.41 5.71 0.87", "In 2.40 1.44 5.71 0.87", "N -2.70 1.49 2.12 -0.89", "In 0.04 -3.09 2.83 0.92", "N 2.76 1.52 2.12 -0.89", "N 0.05 -3.17 4.97 -0.91", "N -1.96 3.46 5.04 -0.87", "In -2.00 3.43 2.84 0.90", "N 2.04 3.48 5.04 -0.87", "In 2.08 3.46 2.84 0.90"]}}, "notes_on_the_results": {"doubts": ["In r²SCAN this cell has little or no gap, so its energy and structure may depend on the few k-points along the line, and a hybrid's gap or moments there can be false.", "The DFT code warned of excitonic_instability in HSE06."]}, "run_times": ["r²SCAN relaxations of a clean dipole's atoms and cell, in the DFT code, 4 runs (340 atoms): 1,161 to 6,422 s each on 16 vCPUs (AMD EPYC).", "r²SCAN single point of a clean dipole, with a search for lower electronic states, in the DFT code (340 atoms): 71 s on one H200.", "HSE06 single point of a clean dipole, with a search for lower electronic states, in the DFT code (340 atoms): 73 s on one H200.", "LAK single point of a clean dipole, with a search for lower electronic states, in the DFT code (340 atoms): 95 s on one H200.", "a search for other forms of the cores, with the learned potential PET-MAD, 3 runs (340 atoms): 370 to 1,010 s each on 16 vCPUs (AMD EPYC, Intel Xeon).", "r²SCAN single point of the perfect supercell, with a search for lower electronic states, in the DFT code (360 atoms): 34 s on one H200.", "HSE06 single point of the perfect supercell, with a search for lower electronic states, in the DFT code (360 atoms): 48 s on one H200.", "LAK single point of the perfect supercell, with a search for lower electronic states, in the DFT code (360 atoms): 38 s on one H200."]}